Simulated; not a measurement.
{"formula": "Fr2LiAsO4", "space_group": "Cmc2_1", "property": "band gap", "method": {"name": "HSE06, without phonons or spin–orbit coupling, but for the values that name the coupling", "program": "dft", "known_error": "In our tests on crystals other than halides to which it gave 4 to 6 eV, HSE06 missed 14 measured band gaps by 0.4 eV on average, nearly always too narrow, and 28 edges of absorption by as much, either way."}, "notes": ["The change that spin–orbit coupling makes to the gap is from HSE06 made self-consistent with it.", "Coordinates of k are in the reciprocal axes of the conventional cell.", "The remaining notes are on the crystal's structure and ground state.", "Nearly all the compounds of Fr from which the hull is built are copies of like elements' compounds, so a missing competing phase is likelier than usual."], "structure": {"cell": {"a": 6.059, "b": 12.599, "c": 8.321}, "sites": [["Fr", "4a", 0, 0.071, 0], ["Fr", "4a", 0, 0.396, 0.1445], ["Li", "4a", 0, 0.2082, 0.4149], ["As", "4a", 0, 0.2975, 0.7008], ["O", "4a", 0, 0.1659, 0.6522], ["O", "4a", 0, 0.3591, 0.5188], ["O", "8b", 0.2297, 0.3303, 0.806]], "relaxed_in": "r²SCAN", "starting_structure": "a guess, made by putting other elements into another crystal's structure, with its cell estimated from like compounds, by learned potentials and a fit to DFT's volumes"}, "values": {"band_gap_eV": 5.21, "gap_type": "indirect", "valence_top_at": "zone-boundary point k = (0, 1, 0)", "conduction_bottom_at": "Γ", "least_direct_gap_eV": 5.24, "least_direct_gap_at": "Γ", "band_gap_with_spin_orbit_eV": 5.17, "least_direct_gap_with_spin_orbit_eV": 5.22}, "ground_state": {"method": "r²SCAN", "program": "dft", "energy_above_hull_meV_per_atom": 0, "band_gap_eV": 4.25, "band_gap_with_spin_orbit_eV": 4.23, "magnetic_order": "none"}, "run_times": {"this_property": ["HSE06 single point with band energies (16 atoms, 3×3×3 k-mesh, bands at 5 k-points): 17 s on 32 vCPUs (AMD EPYC).", "HSE06 single point with band energies (16 atoms, 18 k-points, bands at 1 k-point): 16 s on 16 vCPUs (Intel Xeon).", "HSE06+SOC single point with band energies (16 atoms, 18 k-points, bands at 1 k-point): 6.6 min on 32 vCPUs (AMD EPYC).", "Together these used 3.7 vCPU-hours."]}}